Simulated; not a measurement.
{"material": "amorphous Si₈₄Sc₁₆ oxynitride with 35% N", "family": "silicate, aluminate and oxynitride glasses", "design": {"Al": 0, "Mg": 0, "Sr": 0, "La": 0, "Y": 0, "Sc": 16, "Ta": 0, "Ti": 0, "nitrogen": 35}, "nominal_atomic_percent": {"Si": 31.89, "Sc": 6.07, "O": 40.32, "N": 21.71}, "method": "One small cell of this glass, which a learned potential quenched from the melt. r²SCAN in the DFT code relaxed the atoms without spin, in a cell whose volume the potential had set, and HSE06 was run on the result. A gap lies between a cell's highest filled and lowest empty levels at Γ, so tail and defect states count. The formation energy is from the elements' crystals and O₂ and N₂ molecules, with no correction. The quench is many orders of magnitude faster than any real melt's, and the glass has no hydrogen or pores, so a deposited film may be denser or lighter. This composition may crystallise, unmix or lose nitrogen when it is really melted.", "check_against_measurements": "None of these values has been checked against measurements.", "atoms_in_the_cell": {"N": 17, "O": 32, "Sc": 5, "Si": 25}, "shows_crystalline_order": false, "formation_energy_ev_per_atom": -2.315, "r2scan_gap_ev": 3.499, "hse06_gap_ev": 4.665, "relaxation": {"converged": true, "steps": 7, "energy_change_ev": -0.123, "largest_force_left_ev_per_angstrom": 0.023}, "structure_from_the_learned_potential": {"cubic_cell_side_angstrom": 10.012, "positions_angstrom": {"N": [[3.649, 3.314, 3.101], [2.854, 3.869, 0.165], [7.117, 9.583, 9.631], [1.903, 6.559, 0.155], [7.802, 8.695, 6.992], [4.929, 6.169, 3.743], [6.489, 7.28, 9.059], [8.594, 1.139, 8.002], [8.774, 4.043, 3.351], [5.704, 8.327, 1.833], [9.351, 0.914, 3.023], [4.224, 9.078, 0.039], [5.109, 5.97, 6.623], [9.019, 1.529, 0.581], [2.271, 5.247, 2.477], [9.937, 7.198, 6.541], [3.268, 3.538, 7.311]], "O": [[6.242, 2.135, 3.38], [3.28, 8.874, 2.863], [9.419, 8.316, 9.12], [4.483, 9.526, 7.466], [4.42, 0.972, 1.945], [6.414, 0.748, 6.111], [1.183, 2.603, 1.994], [7.143, 6.123, 2.18], [7.278, 6.727, 5.25], [5.428, 3.432, 1.264], [1.249, 9.724, 4.408], [1.257, 0.2, 0.952], [3.421, 1.405, 9.046], [9.696, 5.823, 1.498], [7.861, 4.037, 0.914], [5.239, 8.463, 5.229], [8.907, 3.932, 6.133], [1.001, 7.728, 2.591], [9.108, 0.796, 5.663], [3.295, 4.747, 5.177], [2.01, 9.232, 8.361], [2.266, 7.402, 4.842], [6.612, 2.193, 9.466], [3.924, 0.917, 5.301], [0.907, 2.866, 5.081], [0.629, 5.418, 4.682], [1.147, 2.278, 8.452], [8.843, 8.595, 4.464], [2.155, 6.072, 6.994], [4.603, 5.967, 1.107], [6.251, 4.643, 8.868], [4.015, 5.85, 8.695]], "Sc": [[0.451, 0.36, 9.185], [9.844, 2.438, 6.894], [7.98, 2.324, 2.505], [2.952, 2.62, 5.32], [1.083, 7.38, 8.428]], "Si": [[4.301, 9.384, 1.752], [2.702, 2.842, 8.742], [5.609, 6.663, 2.229], [1.182, 6.519, 5.701], [3.605, 5.054, 3.603], [9.735, 4.069, 4.733], [5.632, 6.024, 8.274], [2.402, 3.619, 1.824], [4.991, 9.92, 5.964], [9.65, 9.996, 4.321], [7.805, 1.12, 9.517], [8.497, 7.685, 5.789], [1.191, 6.392, 1.686], [7.861, 0.342, 6.689], [3.555, 5.137, 6.837], [0.288, 1.245, 1.684], [6.498, 3.657, 0.081], [7.843, 8.351, 8.658], [5.638, 6.861, 5.231], [3.293, 5.586, 0.149], [8.398, 5.104, 2.096], [3.513, 9.834, 8.719], [4.97, 2.396, 2.463], [1.961, 8.464, 3.654], [5.867, 8.544, 0.107]]}}, "structure_relaxed_by_dft": {"cubic_cell_side_angstrom": 10.012, "positions_angstrom": {"N": [[3.647, 3.318, 3.099], [2.848, 3.87, 0.168], [7.119, 9.591, 9.621], [1.903, 6.573, 0.16], [7.784, 8.683, 6.978], [4.928, 6.185, 3.74], [6.477, 7.298, 9.045], [8.592, 1.116, 7.995], [8.781, 4.031, 3.365], [5.706, 8.339, 1.836], [9.372, 0.919, 3.02], [4.221, 9.085, 0.048], [5.105, 5.983, 6.638], [9.059, 1.51, 0.556], [2.281, 5.26, 2.46], [9.937, 7.194, 6.511], [3.27, 3.548, 7.302]], "O": [[6.242, 2.147, 3.38], [3.283, 8.884, 2.891], [9.421, 8.298, 9.106], [4.491, 9.481, 7.481], [4.424, 0.976, 1.932], [6.394, 0.751, 6.126], [1.175, 2.617, 1.981], [7.133, 6.097, 2.17], [7.28, 6.693, 5.259], [5.411, 3.406, 1.243], [1.209, 9.683, 4.412], [1.307, 0.233, 0.937], [3.469, 1.418, 9.01], [9.684, 5.827, 1.497], [7.864, 3.994, 0.947], [5.26, 8.462, 5.244], [8.942, 3.964, 6.148], [0.994, 7.736, 2.584], [9.071, 0.795, 5.641], [3.286, 4.749, 5.172], [2.006, 9.251, 8.375], [2.278, 7.385, 4.825], [6.628, 2.191, 9.472], [3.896, 0.896, 5.348], [0.909, 2.854, 5.097], [0.653, 5.402, 4.666], [1.172, 2.266, 8.423], [8.794, 8.59, 4.446], [2.152, 6.087, 6.986], [4.608, 5.976, 1.109], [6.26, 4.659, 8.893], [3.996, 5.855, 8.705]], "Sc": [[0.446, 0.38, 9.193], [9.831, 2.45, 6.892], [7.981, 2.31, 2.527], [2.953, 2.627, 5.317], [1.075, 7.407, 8.418]], "Si": [[4.293, 9.383, 1.757], [2.717, 2.84, 8.737], [5.618, 6.677, 2.226], [1.187, 6.514, 5.684], [3.606, 5.065, 3.6], [9.753, 4.066, 4.739], [5.614, 6.029, 8.302], [2.398, 3.625, 1.83], [4.988, 9.908, 5.989], [9.619, 9.98, 4.312], [7.828, 1.128, 9.512], [8.49, 7.683, 5.782], [1.177, 6.401, 1.683], [7.848, 0.335, 6.689], [3.55, 5.151, 6.838], [0.301, 1.244, 1.679], [6.506, 3.648, 0.095], [7.837, 8.366, 8.647], [5.643, 6.854, 5.239], [3.287, 5.59, 0.173], [8.396, 5.08, 2.106], [3.52, 9.842, 8.718], [4.973, 2.401, 2.464], [1.955, 8.461, 3.658], [5.864, 8.555, 0.099]]}}, "run_times": ["a learned potential's quench at 7 K/ps in LAMMPS, 4 melts to a run, 4 runs (398 to 403 atoms): 4,019 to 4,262 s each on 4 vCPUs (AMD EPYC).", "a learned potential's quench of 6 small cells in LAMMPS (79 atoms): 271 s on 4 vCPUs (AMD EPYC).", "r²SCAN relaxation, 6 runs (79 to 82 atoms): 26 to 61 s each on 16 vCPUs (Intel Xeon).", "r²SCAN single point, 6 runs (79 to 82 atoms): 8 to 14 s each on 16 vCPUs (Intel Xeon).", "HSE06 single point, 6 runs (79 to 82 atoms): 26 to 41 s each on 16 vCPUs (AMD EPYC, Intel Xeon)."]}